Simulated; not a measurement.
{"material": "I4/mmm Ba₂SnO₄(001) on C2/m Ga₂O₃(100)", "family": "junctions of semiconductors and insulators", "design": {"substrate": "Ga2O3", "film": "Ba2SnO4", "fit": 1}, "method": "One abrupt interface between two stoichiometric slabs in vacuum, at 0 K, with the film strained to the substrate. Indices are on the axes of each space group's standard setting. Each crystal was relaxed beforehand in r²SCAN+rVV10 in VASP. The learned potential PET-MAD ranked its faces and endings, and with D3 chose the arrangement, and but for magnetic metals and some other magnets set the film's thinning and inner displacements and each slab's far face, which DFT holds as they are. r²SCAN+rVV10 in our DFT code (PAW, 480 eV, dipole correction) relaxed up to 6 Å on each side of the interface, and the same atoms of each slab alone, for up to three pairs of endings. The values are those of the pair with the highest work of separation less the cost of its two cuts, which is the potential's less what the bare slabs gain in DFT. Band edges are those of the unstrained bulk crystals in HSE06, plus any spin–orbit shift from r²SCAN in VASP, lined up by the atoms' potentials in each slab's middle, and followed to the interface along any field there.", "check_against_measurements": {"summary": "The valence offsets were compared with published measurements on 103 pairs, whatever face was measured, and the conduction offsets on 40, many of them derived from measured gaps. They were 0.91 and 0.93 eV off (root mean square). Half of the valence offsets were within 0.38 eV, but 19 missed by over 1 eV, and the worst by 3.9 eV. Sorted afterwards, those with a face that is said to be made neutral by a partly filled plane, or with a warning of a field, did no better than predicting no change, and those with a gap of over 6 eV were about 1.2 eV off. The work and the dipole are unchecked. About a fifth of the library was added after this comparison: most of its magnets, ordered alloys and semimetals, every crystal of over 24 atoms, and those with Pr, Nd or a noble gas.", "properties": {"valence offset": {"bar": "missed, with a mean error in a change of 0.92 eV, against a bar of 0.35 and 1.76 for predicting no change", "least_change_taken_as_resolved": "0.95 eV"}, "conduction offset": {"bar": "missed, with a mean error in a change of 0.70 eV, against a bar of 0.35 and 1.42 for predicting no change", "least_change_taken_as_resolved": "0.95 eV"}}}, "known_limit": "Our DFT code often warns that a k-mesh, which is shifted off Γ, lacks the crystal's symmetry. For 107 bulk crystals with that warning, the HSE06 gaps were within 0.1 eV of VASP's. Its effect on the slabs is untested.", "warnings": ["Nothing tests how far the two crystals would react in time, or whether this interface could be grown. Other faces, endings or oxygen contents can give very different values."], "substrate": {"formula": "Ga2O3", "space_group": "C2/m", "lattice_lengths_A": [12.235, 3.04, 5.807], "face": "(100)", "cells_in_the_ending": 1, "outer_planes_before_relaxing": "GaO₂, Ga at 1.0 Å, O₂ at 2.1 Å", "on_the_relaxed_bare_face": "each element's outermost atom lies at a depth of 0.0 Å for O and 0.3 Å for Ga", "hse06_gap_eV": 4.17, "r2scan_rvv10_gap_without_spin_orbit_coupling_eV": 2.97, "spin_orbit_coupling_included": true, "bare_ionisation_energy_eV": 8.14, "bare_electron_affinity_eV": 3.97}, "film": {"formula": "Ba2SnO4", "space_group": "I4/mmm", "lattice_lengths_A": [4.144, 4.144, 13.277], "face": "(001)", "cells_in_the_ending": 1, "outer_planes_before_relaxing": "BaO, SnO₂ at 2.1 Å", "on_the_relaxed_bare_face": "each element's outermost atom lies at a depth of 0.0 Å for O, 0.1 Å for Ba and 2.0 Å for Sn", "note": "The lattice lengths are the unstrained crystal's, and the bare levels the strained film's.", "hse06_gap_eV": 4.42, "r2scan_rvv10_gap_without_spin_orbit_coupling_eV": 3.47, "spin_orbit_coupling_included": true, "bare_ionisation_energy_eV": 4.91, "bare_electron_affinity_eV": 0.49}, "fit": "2 cells of Ba₂SnO₄(001) on 2 of Ga₂O₃(100), with [110] along [001], in 35.3 Å² and 122 atoms; the film is strained by +3.7% and −0.9% in the plane and −0.7% along its normal", "values": {"valence_offset_eV": 0.92, "conduction_offset_eV": 1.18, "work_of_separation_J_per_m2": 0.82, "shortest_distance_across_A": 1.98, "interface_dipole_eV": -2.31, "alignment": "staggered (type II), with the lower conduction edge in Ga₂O₃ and the higher valence edge in Ba₂SnO₄"}, "standard_errors": {}, "definitions": {"valence_offset_eV": "The film's valence edge less the substrate's.", "conduction_offset_eV": "The film's conduction edge less the substrate's.", "work_of_separation_J_per_m2": "The energy to part the interface into two relaxed slabs, with the film still strained.", "shortest_distance_across_A": "The shortest distance between an atom of the substrate and one of the film.", "interface_dipole_eV": "How far joining raises the film's levels against the substrate's, from where a common vacuum level puts them."}, "search": ["the learned potential PET-MAD, with D3's dispersion, relaxed 32 placings, and has a work of separation of 0.82 J/m² for this one", "Ga₂O₃ ends, before relaxing and in one cell of its face, in GaO₂, Ga at 1.0 Å, O₂ at 2.1 Å", "Ba₂SnO₄ ends, before relaxing and in one cell of its face, in BaO, SnO₂ at 2.1 Å"], "other_endings": [], "bonding": "shortest distance across 1.98 Å (O–Ga, the film's atom first); contacts within 1.17 times their covalent radii and 0.7 Å of both atoms' shortest: O–Ga 2.8 per nm² at 1.98 Å, Ba–Ga 8.5 per nm² at 2.95–3.62 Å, Ba–O 22.7 per nm² at 3.15–3.26 Å", "structure": {"cell_A": [[0.0, 5.807, 0.0], [-6.079, 0.0, 0.0], [0.0, 0.0, 56.0]], "symbols": "O O Ga Ga O O Ga Ga O O O O Ga Ga O O Ga Ga O O O O Ga Ga O O Ga Ga O O O O Ga Ga O O Ga Ga O O O O Ga Ga O O Ga Ga O O O O Ga Ga O O Ga Ga O O O O Ga Ga O O Ga Ga O O O O Ga Ga O O Ga Ga O O O Ba Sn O O Ba O O Ba Sn O O Ba O O Ba Sn O O Ba O O Ba Sn O O Ba O O Ba Sn O O Ba O O Ba Sn O O Ba O", "substrate_atoms": 80, "positions_from_the_learned_potential_A": [[-1.52, 1.22, 7.29], [-1.52, 4.52, 7.3], [-3.04, 5.78, 7.56], [-1.52, 2.87, 8.16], [-3.04, 2.85, 9.23], [-3.04, 5.8, 9.45], [-1.52, 5.77, 10.47], [-0.0, 2.96, 11.17], [-1.52, 4.15, 11.31], [-1.52, 1.57, 11.38], [-3.04, 2.75, 13.2], [-0.0, 0.14, 13.29], [-1.52, 1.35, 13.37], [-3.04, 4.34, 14.17], [-1.52, 4.3, 15.21], [-1.52, 1.48, 15.3], [-3.04, 1.44, 16.34], [-1.52, 4.43, 17.14], [-3.04, 5.64, 17.22], [-3.04, 3.03, 17.31], [-1.52, 4.21, 19.14], [-1.52, 1.6, 19.23], [-3.04, 2.81, 19.31], [-1.52, 5.8, 20.12], [-3.04, 5.76, 21.15], [-3.04, 2.94, 21.24], [-1.52, 2.9, 22.28], [-0.0, 0.08, 23.08], [-1.52, 1.29, 23.16], [-1.52, 4.49, 23.25], [-3.05, 5.66, 25.08], [-6.07, 3.08, 25.16], [-1.52, 4.27, 25.24], [-3.11, 1.46, 26.01], [-1.52, 1.43, 26.91], [-1.52, 4.38, 27.19], [-3.02, 4.37, 28.25], [-1.52, 1.47, 28.72], [-2.99, 2.74, 29.19], [-2.99, 0.18, 29.21], [-4.56, 1.22, 7.29], [-4.56, 4.52, 7.3], [-0.0, 5.78, 7.56], [-4.56, 2.87, 8.16], [-0.0, 2.85, 9.23], [-0.0, 5.8, 9.45], [-4.56, 5.77, 10.47], [-3.04, 2.96, 11.17], [-4.56, 4.15, 11.31], [-4.56, 1.57, 11.38], [-6.08, 2.75, 13.2], [-3.04, 0.14, 13.29], [-4.56, 1.35, 13.37], [-6.08, 4.34, 14.17], [-4.56, 4.3, 15.21], [-4.56, 1.48, 15.3], [-6.08, 1.44, 16.34], [-4.56, 4.43, 17.14], [-6.08, 5.64, 17.22], [-6.08, 3.03, 17.31], [-4.56, 4.21, 19.14], [-4.56, 1.6, 19.23], [-6.08, 2.81, 19.31], [-4.56, 5.8, 20.12], [-6.08, 5.76, 21.15], [-6.08, 2.94, 21.24], [-4.56, 2.9, 22.28], [-3.04, 0.08, 23.08], [-4.56, 1.29, 23.16], [-4.56, 4.49, 23.25], [-6.06, 5.66, 25.08], [-3.05, 3.08, 25.16], [-4.56, 4.29, 25.26], [-6.0, 1.46, 26.01], [-4.56, 1.44, 27.14], [-4.56, 4.39, 27.23], [-0.01, 4.37, 28.24], [-4.56, 1.46, 29.35], [-0.05, 2.75, 29.18], [-0.05, 0.18, 29.2], [-1.52, 4.36, 48.71], [-4.55, 4.36, 48.6], [-1.52, 4.36, 46.69], [-6.08, 2.9, 46.68], [-6.08, 0.0, 46.68], [-4.56, 4.36, 44.77], [-1.52, 4.36, 44.63], [-4.56, 4.36, 42.17], [-1.52, 4.36, 42.03], [-4.56, 4.36, 40.11], [-6.08, 0.0, 40.11], [-6.08, 2.9, 40.11], [-1.52, 4.36, 38.18], [-4.56, 4.35, 38.05], [-1.53, 4.36, 35.57], [-4.56, 4.36, 35.43], [-1.52, 4.35, 33.53], [-6.05, 2.88, 33.55], [-6.05, 0.02, 33.55], [-4.61, 4.35, 31.52], [-1.47, 4.36, 31.59], [-4.56, 1.45, 48.71], [-1.51, 1.45, 48.6], [-4.56, 1.45, 46.69], [-3.04, 0.0, 46.68], [-3.04, 2.9, 46.68], [-1.52, 1.45, 44.77], [-4.56, 1.45, 44.63], [-1.52, 1.45, 42.17], [-4.56, 1.45, 42.03], [-1.52, 1.45, 40.11], [-3.04, 2.9, 40.11], [-3.04, 0.0, 40.11], [-4.56, 1.45, 38.18], [-1.52, 1.45, 38.05], [-4.54, 1.45, 35.62], [-1.53, 1.45, 35.45], [-4.56, 1.45, 33.54], [-3.07, 0.02, 33.52], [-3.07, 2.89, 33.53], [-1.52, 1.44, 31.68], [-4.57, 1.46, 31.33]], "relaxed_positions_A": [[-1.52, 1.22, 7.29], [-1.52, 4.52, 7.3], [-3.04, 5.78, 7.56], [-1.52, 2.87, 8.16], [-3.04, 2.85, 9.23], [-3.04, 5.8, 9.45], [-1.52, 5.77, 10.47], [-0.0, 2.96, 11.17], [-1.52, 4.15, 11.31], [-1.52, 1.57, 11.38], [-3.04, 2.75, 13.2], [0.0, 0.14, 13.29], [-1.52, 1.35, 13.37], [-3.04, 4.34, 14.17], [-1.52, 4.3, 15.21], [-1.52, 1.48, 15.3], [-3.04, 1.44, 16.34], [-1.52, 4.43, 17.14], [-3.04, 5.64, 17.22], [-3.04, 3.03, 17.31], [-1.52, 4.21, 19.14], [-1.52, 1.6, 19.23], [-3.04, 2.81, 19.31], [-1.52, 5.8, 20.12], [-3.04, 5.76, 21.15], [-3.04, 2.94, 21.24], [-1.52, 2.9, 22.28], [0.0, 0.08, 23.08], [-1.52, 1.29, 23.16], [-1.52, 4.49, 23.25], [-3.05, 5.66, 25.08], [-6.07, 3.08, 25.16], [-1.52, 4.26, 25.24], [-3.11, 1.46, 26.01], [-1.52, 1.43, 26.91], [-1.52, 4.38, 27.19], [-3.02, 4.37, 28.25], [-1.52, 1.46, 28.72], [-3.0, 2.74, 29.18], [-2.99, 0.18, 29.19], [-4.56, 1.22, 7.29], [-4.56, 4.52, 7.3], [-0.0, 5.78, 7.56], [-4.56, 2.87, 8.16], [-0.0, 2.85, 9.23], [-0.0, 5.8, 9.45], [-4.56, 5.77, 10.47], [-3.04, 2.96, 11.17], [-4.56, 4.15, 11.31], [-4.56, 1.57, 11.38], [-6.08, 2.75, 13.2], [-3.04, 0.14, 13.29], [-4.56, 1.35, 13.37], [-6.08, 4.34, 14.17], [-4.56, 4.3, 15.21], [-4.56, 1.48, 15.3], [-6.08, 1.44, 16.34], [-4.56, 4.43, 17.14], [-6.08, 5.64, 17.22], [-6.08, 3.03, 17.31], [-4.56, 4.21, 19.14], [-4.56, 1.6, 19.23], [-6.08, 2.81, 19.31], [-4.56, 5.8, 20.12], [-6.08, 5.76, 21.15], [-6.08, 2.94, 21.24], [-4.56, 2.9, 22.28], [-3.04, 0.08, 23.08], [-4.56, 1.29, 23.16], [-4.56, 4.49, 23.25], [-6.07, 5.66, 25.08], [-3.05, 3.08, 25.15], [-4.56, 4.28, 25.26], [-6.0, 1.46, 26.01], [-4.56, 1.43, 27.13], [-4.56, 4.38, 27.23], [-0.02, 4.37, 28.24], [-4.56, 1.46, 29.34], [-0.04, 2.74, 29.17], [-0.05, 0.18, 29.19], [-1.52, 4.36, 48.71], [-4.55, 4.36, 48.59], [-1.52, 4.36, 46.68], [-6.08, 2.9, 46.68], [-6.08, 0.0, 46.68], [-4.56, 4.36, 44.76], [-1.52, 4.36, 44.63], [-4.56, 4.36, 42.16], [-1.52, 4.36, 42.03], [-4.56, 4.36, 40.1], [-6.08, 0.0, 40.1], [-6.08, 2.91, 40.1], [-1.52, 4.36, 38.18], [-4.56, 4.36, 38.04], [-1.53, 4.36, 35.55], [-4.55, 4.36, 35.42], [-1.52, 4.36, 33.51], [-6.05, 2.88, 33.53], [-6.05, 0.02, 33.53], [-4.61, 4.36, 31.51], [-1.47, 4.36, 31.56], [-4.56, 1.45, 48.71], [-1.51, 1.45, 48.59], [-4.56, 1.45, 46.68], [-3.04, 0.0, 46.68], [-3.04, 2.91, 46.68], [-1.52, 1.45, 44.76], [-4.56, 1.46, 44.63], [-1.52, 1.45, 42.16], [-4.56, 1.45, 42.03], [-1.52, 1.45, 40.1], [-3.04, 2.91, 40.1], [-3.04, 0.0, 40.1], [-4.56, 1.45, 38.18], [-1.52, 1.45, 38.04], [-4.54, 1.45, 35.59], [-1.52, 1.45, 35.45], [-4.56, 1.45, 33.52], [-3.07, 0.02, 33.5], [-3.07, 2.89, 33.5], [-1.52, 1.45, 31.67], [-4.58, 1.46, 31.32]], "largest_force_eV_per_A": 0.014}, "run_times": ["structure search with the learned potential PET-MAD and D3 (122 atoms): 229 s on 16 vCPUs (Intel Xeon).", "r²SCAN+rVV10 potentials and edges of a bulk crystal in our DFT code, 2 runs (7 to 10 atoms): 5 to 6 s each on 16 vCPUs (AMD EPYC).", "HSE06 band edges of a bulk crystal in our DFT code, 2 runs (7 to 10 atoms): 8 to 10 s each on 16 vCPUs (AMD EPYC, Intel Xeon).", "r²SCAN+rVV10 relaxation of a slab in our DFT code, 3 runs (42 to 122 atoms): 50 to 478 s each on 16 vCPUs (AMD EPYC).", "r²SCAN+rVV10 single point of a slab in our DFT code, 3 runs (42 to 122 atoms): 26 to 107 s each on 16 vCPUs (AMD EPYC, Intel Xeon)."]}